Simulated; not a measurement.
{"series": "Mo clusters on Mo(110), with half a layer of O in threefold hollows (2×1)", "what_changes": "the number of atoms", "about": "These values are gathered from the members' own records, and the series may have further members that aren't given here. A pair of members is compared in the methods that have both. The methods disagree on it if two put it in opposite orders, each by more than any stated margin, and it's otherwise too close to tell if one is within that margin. Signs are counted likewise. A percentage is null where the mean size is within the margin. Agreement between methods doesn't show that they're right.", "quantities": [{"quantity": "energy per atom over the bulk metal, in eV", "methods_and_checks": ["Slab DFT in our DFT code, on the lowest flat and heaped clusters that a search with learned potentials and DFT found. Each semilocal method relaxed those, and any hybrid's or VASP's values are single points. A positive binding is a gain. One that breaks or much stretches a bond of the slab counts as reacted, and is used only where no other was found, or where most clusters react. A cluster is heaped if an atom sits on top of others, or stands over 1.2 Å above one and clearly further from the slab, so an upright one counts. Any other is called flat, and can be tilted, puckered or even three-dimensional. Either may be a saddle. This method missed our own marks against measurements. In r²SCAN+rVV10, dimers' binding on metals had a median error of 47% (0.09 eV; always guessing the measured median gives 34%), too strong in 6 of 14, with the right sign in 10 of 11 changes over 0.1 eV. Lone atoms' binding, nearly all on metals, had a median error of 26% (0.53 eV; always guessing the measured median gives 15%), too strong in 21 of 26, with the right sign in 48 of 62 changes over 0.1 eV. Whether the flat cluster of six is the lower gave the observed wetting in 50 of 59 pairs, and wrongly said 'wets' in 9 and 'does not wet' in 0, while guessing that metals alone are wetted gets 50. No nitride, silica or passivated face was among these. The search can miss a form's lowest cluster, and the slab, its mesh or a sheet's cell can be too small. A search of twice the effort from another seed, on 25 random pairs whose surface mostly stays intact, ended over 0.1 eV lower for 8 of 129 structures and as much higher for 1 (by at most 1.2 eV, or 11% of that one's binding against free atoms). It found 6 forms that the first hadn't, and missed 3. With a denser mesh (and a metal one layer thicker) or a wider sheet, the binding per atom of 12 clusters of four against free atoms moved by at most 0.09 eV (2%). Heaped less flat moved by at most 0.11 eV (10% of its mean size), but for one case whose new search missed the lowest heap, by 2.0 eV."], "members": [{"member": "2 atoms", "note": "The surface reacts, and a lower structure may well have been missed.", "r²SCAN+rVV10": 1.17, "RPBE": 0.91, "PBEsol": 1.15}, {"member": "3 atoms", "note": "The surface reacts, and a lower structure may well have been missed.", "r²SCAN+rVV10": 0.94, "RPBE": 0.79, "PBEsol": 0.91}], "agreement": {"margin": 0.04, "all methods": {"on_each_member's_sign": {"agree": 2, "disagree": 0}, "on_each_pair's_order": {"agree": 1, "disagree": 0}}, "RPBE against r²SCAN+rVV10": {"on_each_member's_sign": {"agree": 2, "disagree": 0}, "on_each_pair's_order": {"agree": 1, "disagree": 0}, "mean_difference": -0.205, "mean_absolute_difference_as_percent_of_the_mean_size": 19.4, "mean_absolute_difference_in_changes_between_members_as_percent_of_their_mean_size": 47.8}, "PBEsol against r²SCAN+rVV10": {"on_each_member's_sign": {"agree": 2, "disagree": 0}, "on_each_pair's_order": {"agree": 1, "disagree": 0}, "mean_difference": -0.025, "mean_absolute_difference_as_percent_of_the_mean_size": 2.4, "mean_absolute_difference_in_changes_between_members_as_percent_of_their_mean_size": 4.3}}}]}